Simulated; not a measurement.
{"reaction": "Ti(CH3)Cl3 + Al(C2H5)3 → Ti(C2H5)(CH3)Cl2 + Al(C2H5)2Cl", "what": "Exchange of ligands in the gas: Cl on Ti changes places with C2H5 on the Al of Al(C2H5)3.", "about": "One reaction of two uncharged molecules in the gas. The first is a precursor for atomic layer or chemical vapour deposition, a fragment of one or the product of its earlier exchanges, and the other a co-reactant, etchant, by-product or radical that it may meet. Such reactions run where doses overlap, and are only analogues of those on a surface. The reaction was listed by rule, so the same pair may react faster in another way, and its molecules may never have been made. Each is taken as a monomer, though some, such as BH3 and many of Al's, dimerise. Formulas show which atoms are joined, and no multiple bonds.", "method": {"program": "PySCF 2.15.1, in Gaussian basis sets with density fitting. Elements beyond Kr have scalar-relativistic core potentials, and lighter ones no relativity.", "search": "The learned potential OrbMol-v2 searched each molecule's shapes, conformers and spins. It sought the path from random guesses with the bonds half made, and by drawing the free molecules together, and followed each saddle down on both sides. Isomers of one complex are taken to interconvert freely.", "structures": "The lowest few forms of each molecule and the lowest path's saddles were relaxed in ωB97X-D3(BJ), in def2-TZVP with def2-SVP on C and H. So were that path's intermediates, and the reactants' complex and the deepest one where the potential binds them by over 34 kJ/mol, in one whole spin. That functional also gave the harmonic vibrations (by finite differences), the dipoles, the Mayer bond orders and the Hirshfeld charges, whose free atoms are spherical, spin-restricted Hartree–Fock ones.", "energies": "Single points on those structures in def2-TZVPD, with no counterpoise correction. ωB97M-V is the main method, and each molecule has the spin that is lowest in it. Open shells are unrestricted, and so is a singlet saddle, pair's complex or molecule with a partly filled d shell, where ωB97X-D3(BJ) finds that lower. Those states were tested for stability only in that functional, from which the others start. The d⁰ molecules of Cr, Ru and Os were tested too, unless a doubt says otherwise, but are taken as open shells only where all four functionals prefer that by 8 kJ/mol or more, since exact exchange favours it. Other singlet molecules are restricted and untested. r²SCAN has no exact exchange, and usually puts barriers too low. Spin–orbit coupling is left out, but for the levels of free O, OH and halogen atoms, which are from separate first-order PBE0 runs in our DFT code.", "CCSD(T)": "On restricted Hartree–Fock orbitals with a frozen core, in def2-TZVPP, plus MP2's change on going to def2-QZVPP. It isn't extrapolated to a complete basis. Transition metals' outer s and p shells, and the d shells of Ga to Br and In to I, are correlated in these valence bases with no counterpoise correction, which overbinds their saddles and complexes (by up to 26 kJ/mol, or 39%, in a few tests in MP2).", "thermal_terms": "Ideal gases at 1 bar, of rigid rotors with unscaled harmonic vibrations, each in one conformer. The entropy of modes under about 100 cm⁻¹ is damped by Grimme's formula. All the methods share these terms."}, "known_errors": ["Against measurements on small molecules, ωB97M-V missed three of our five marks. Its reaction enthalpies are off by 7 kJ/mol on average (8%) in 27 cases with no transition metal, which passed, and by 20 (24%) in 14 with one, which missed. Its 16 rates of abstraction are off threefold on average, which passed. Its 12 other rates are off twentyfold, and their changes between like cases by 106%, which missed. The worst are its only two of transition metals: Ti(NMe2)4 with NH3 is ten million times too slow, for no known reason, and Fe(CO)4 with H2, which changes spin, 20,000 times too fast. Its 20 activation energies are off by 7 kJ/mol (42%), which missed. In that order CCSD(T), which lacks that Ti case, is off by 6%, 16%, elevenfold, eightfold and 21%. Four more cases have no calculated rate. Nearly all the rates are of silanes and germanes, and none is of Mo, W, Ru, Rh or Ir, nor of an exchange between centres, a silylation, an addition to an oxo or a transfer of O.", "In 47 random cases with a rate, most of them small, a separate search from other random starts gave one over ten times higher in 1 (2%), by 300,000 times, and over ten times lower in 2.", "DFT refines only the potential's lowest saddle for a stage, unless that fails. "], "molecules": {"Ti(CH3)Cl3": {"spin": "singlet", "reacting_bonds": ["Ti–Cl 2.17 Å, order 1.15"], "dipole_D": 1.74, "symmetry_number": 3}, "Al(C2H5)3": {"spin": "singlet", "reacting_bonds": ["Al–C 1.96 Å, order 1.03"], "charges_e": ["Al +0.57"], "dipole_D": 0.0, "symmetry_number": 3}, "Ti(C2H5)(CH3)Cl2": {"spin": "singlet", "reacting_bonds": ["Ti–C 2.02 Å, order 1.12"], "dipole_D": 2.34, "symmetry_number": 1}, "Al(C2H5)2Cl": {"spin": "singlet", "reacting_bonds": ["Al–Cl 2.11 Å, order 1.14"], "charges_e": ["Al +0.56"], "dipole_D": 2.16, "symmetry_number": 2}}, "reaction_enthalpy_at_298_K_kJ_mol": {"ωB97M-V": -12.7, "PW6B95-D3(BJ)": -8.7, "PBE0-D3(BJ)": -7.9, "r²SCAN-D4": -4.8, "CCSD(T)": -8.1, "range": "7.9 kJ/mol, 94% of their mean size", "signs": "agree"}, "of_which_zero_point_kJ_mol": -1.5, "reaction_entropy_at_298_K_J_mol_K": 17.8, "ωB97M-V_reaction_free_energy_at_1_bar_kJ_mol": {"100 °C": -19.3, "200 °C": -21.0, "300 °C": -22.8, "400 °C": -24.5}, "paths": [{"whole_spin": "singlet", "tries": 264, "path": "The lowest found, which DFT didn't confirm whole, so it has no rate. A lower one may exist.", "stages": [{"saddle_between": "the reactants' complex and an intermediate with both the old and the new bonds, by descents in DFT", "imaginary_mode_cm-1": "59i", "enthalpy_over_the_free_reactants_at_298_K_kJ_mol": {"ωB97M-V": -26.2, "PW6B95-D3(BJ)": -34.0, "PBE0-D3(BJ)": -28.1, "r²SCAN-D4": -24.8, "range": "9.2 kJ/mol, 33% of their mean size", "signs": "agree"}, "of_which_zero_point_kJ_mol": 6.1, "entropy_at_298_K_J_mol_K": -197.7, "parting": ["Ti–Cl 2.25 Å, order 0.90", "Al–C 1.98 Å, order 0.98"], "forming": ["Ti–C 3.30 Å, order 0.06", "Al–Cl 2.52 Å, order 0.30"], "charge_on_the_first_reactants_atoms_e": 0.19, "structure_Å": "Ti 0.00 0.00 0.00; C -0.41 -0.54 -1.89; H -1.07 0.20 -2.37; H -0.91 -1.52 -1.83; H 0.55 -0.64 -2.43; Cl 1.07 1.89 -0.01; Cl -1.66 -0.39 1.46; Cl 1.45 -1.52 0.50; Al -3.49 0.57 0.03; C -3.88 -0.92 -1.20; H -4.95 -0.80 -1.45; H -3.35 -0.80 -2.16; C -3.66 -2.34 -0.66; H -4.00 -3.12 -1.36; H -4.19 -2.50 0.29; H -2.59 -2.54 -0.45; C -2.44 2.13 -0.60; H -3.05 2.54 -1.44; H -1.48 1.93 -1.09; C -2.26 3.21 0.47; H -1.69 2.83 1.34; H -1.72 4.10 0.10; H -3.23 3.56 0.86; C -4.75 0.92 1.50; H -4.25 1.51 2.29; H -5.54 1.59 1.11; C -5.39 -0.34 2.10; H -6.11 -0.11 2.91; H -5.94 -0.92 1.33; H -4.63 -1.02 2.53"}, {"no_saddle_in_DFT": "The potential has one between an intermediate with both the old and the new bonds and the products' complex. DFT converged no saddle from it.", "electronic_energy_of_the_potentials_saddle_over_the_free_reactants_kJ_mol": {"ωB97M-V": -29.4, "PW6B95-D3(BJ)": -35.1, "PBE0-D3(BJ)": -24.9, "r²SCAN-D4": -16.2, "range": "18.9 kJ/mol, 72% of their mean size", "signs": "agree"}}], "lowest_complexes_found": [{"what": "the products' complex", "enthalpy_over_the_free_reactants_at_298_K_kJ_mol": {"ωB97M-V": -96.7, "PW6B95-D3(BJ)": -97.5, "PBE0-D3(BJ)": -93.2, "r²SCAN-D4": -83.0, "range": "14.5 kJ/mol, 16% of their mean size", "signs": "agree"}, "entropy_at_298_K_J_mol_K": -179.0, "parting": ["Ti–Cl 2.50 Å, order 0.55", "Al–C 4.60 Å, order 0.00"], "forming": ["Ti–C 2.03 Å, order 1.15", "Al–Cl 2.27 Å, order 0.63"], "other_bonds_between_the_two": ["Cl–Al 2.28 Å, order 0.61"], "charge_on_the_first_reactants_atoms_e": -0.02}, {"what": "an intermediate with both the old and the new bonds", "enthalpy_over_the_free_reactants_at_298_K_kJ_mol": {"ωB97M-V": -41.0, "PW6B95-D3(BJ)": -58.4, "PBE0-D3(BJ)": -47.9, "r²SCAN-D4": -41.4, "range": "17.4 kJ/mol, 37% of their mean size", "signs": "agree"}, "entropy_at_298_K_J_mol_K": -204.3, "parting": ["Ti–Cl 2.55 Å, order 0.52", "Al–C 2.03 Å, order 0.65"], "forming": ["Ti–C 2.43 Å, order 0.49", "Al–Cl 2.23 Å, order 0.72"], "other_bonds_between_the_two": ["Ti–Al 2.64 Å, order 0.21", "Ti–C 2.62 Å, order 0.33"], "charge_on_the_first_reactants_atoms_e": -0.12}]}], "doubts": ["Some of these results are doubtful; see the notes after them."], "notes_on_the_results": {"doubts": ["DFT didn't confirm the potential's lowest saddle for a stage of the singlet path, so the one given is from its next, which was up to 39 kJ/mol higher."]}, "run_times": ["search over shapes, conformers and spins, with the learned potential OrbMol-v2, 4 runs (8 to 22 atoms): 20 to 98 s each on 4 vCPUs (AMD EPYC, Intel Xeon).", "ωB97X-D3(BJ) relaxations and vibrations, and single points in four functionals, in PySCF, 4 runs (8 to 22 atoms): 237 to 896 s each on 8 vCPUs (AMD EPYC).", "search for a reaction's path, with the learned potential OrbMol-v2, 2 runs (30 atoms): 1,581 to 2,228 s each on 16 vCPUs (AMD EPYC).", "ωB97X-D3(BJ) saddle search and vibrations, and single points in four functionals, in PySCF, 2 runs (30 atoms): 13,894 to 31,982 s each on 16 vCPUs (AMD EPYC).", "ωB97X-D3(BJ) relaxation of a complex, its vibrations, and single points in four functionals, in PySCF, 3 runs (30 atoms): 3,619 to 6,031 s each on 16 vCPUs (AMD EPYC).", "CCSD(T) in a triple-zeta basis, and MP2 in that and a quadruple-zeta one, in PySCF (8 atoms): 796 s on 8 vCPUs (AMD EPYC).", "CCSD(T) in a triple-zeta basis, and MP2 in that and a quadruple-zeta one, in PySCF (22 atoms): 1,993 s on 32 vCPUs (AMD EPYC).", "CCSD(T) in a triple-zeta basis, and MP2 in that and a quadruple-zeta one, in PySCF, 2 runs (14 to 16 atoms): 795 to 3,162 s each on 16 vCPUs (AMD EPYC)."]}